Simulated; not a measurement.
{"formula": "Sr3ScIrO6", "space_group": "R-3c", "property": "orbital make-up of the electronic states", "method": {"name": "r²SCAN, with Löwdin's projections of the states", "program": "our DFT code", "known_error": "In our tests on 61 crystals, our DFT code and VASP agreed within 0.05 eV on a centre and 1 point on a share nine times in ten, but another choice of orbitals often changes a share by 10 to 60% of itself, and typically moves a centre by 0.1 eV, or by 0.3 for an early metal's d and 0.7 for a metal's p."}, "notes": ["Our DFT code projects the states on free atoms' orbitals, made orthogonal by Löwdin's method, and our own script averages over energy, so counts and shares are approximate.", "A shell's centre is the mean energy of the middle 80% of its filled states, over all its element's atoms, and its marks are the means around their 10% and 90% points. Its count includes its share of the bonds, so a formally empty shell has one too.", "What a shell has below the lowest energy that is counted, as in the 2s bands of N, O and F, is left out, so its count can be short.", "Energies are from the valence-band top, and states are counted down to −12 eV. A shell may have gaps between its marks, so its centre is a mean and needn't be a level. Weight in a distant band can pull a mark far out, and the centre too.", "The shares of the highest filled and the lowest empty state are means over any states that are degenerate with them. Those within 0.3 eV can differ, since a flatter band nearby can outweigh that state.", "The rest of the states lies in shells that aren't named, such as most elements' outer s, or in no orbital, as between the atoms. Most metals' empty p shells aren't projected on, so their neighbours' counts and shares take in part of that weight.", "The empty d shell of Sr is projected on for the shares, and not for the counts.", "The d shells of Sr and Sc are wide enough to take in part of the neighbours' states, so their weight in the filled states can be too high.", "These states are calculated without spin–orbit coupling, which would split Ir 5d.", "The remaining notes are on the crystal's structure and ground state.", "In our tests on compounds of Rh, Ir, Pd, Pt or Au with oxygen or a halogen, the gap in r²SCAN was typically 30 to 50% narrower than HSE06's, which may itself be too wide.", "With spin–orbit coupling a gap in r²SCAN is usually too narrow, so it needn't be nearer the real one than the gap without."], "structure": {"cell": {"a": 9.674, "c": 11.141}, "sites": [["Sr", "18e", 0.3692, 0, 0.25], ["Sc", "6a", 0, 0, 0.25], ["Ir", "6b", 0, 0, 0], ["O", "36f", 0.0198, 0.1731, 0.3799]], "relaxed_in": "r²SCAN", "starting_structure": "a guess, made by putting other elements into another crystal's structure, and relaxing or resizing it with learned potentials"}, "values": {"filled_shells": {"Sc 3d": {"electrons_per_atom": 1.3, "centre_eV": -3.87, "lower_mark_eV": -5.7, "upper_mark_eV": -1.3}, "Ir 5d": {"electrons_per_atom": 7.1, "centre_eV": -2.67, "lower_mark_eV": -5.7, "upper_mark_eV": -0.2}, "O 2p": {"electrons_per_atom": 5.1, "centre_eV": -3.7, "lower_mark_eV": -5.6, "upper_mark_eV": -1.9}}, "shares_within_0.3_eV_of_the_valence_band_top_percent": {"Ir 5d": 61, "O 2p": 33, "Sr 4d": 2, "Sc 3d": 2, "the rest": 2}, "shares_within_0.3_eV_of_the_conduction_band_bottom_percent": {"Sc 3d": 38, "Sr 4d": 32, "Ir 5d": 13, "O 2p": 12, "the rest": 5}, "shares_of_the_highest_filled_state_percent": {"Ir 5d": 54, "O 2p": 43, "Sr 4d": 2, "the rest": 1}, "shares_of_the_lowest_empty_state_percent": {"Sc 3d": 49, "Sr 4d": 35, "O 2p": 13, "the rest": 4}}, "ground_state": {"method": "r²SCAN", "program": "our DFT code", "energy_above_hull_meV_per_atom": 0, "magnetic_order": "none"}, "run_times": {"this_property": ["Our DFT code, r²SCAN single point with density of states, 2 runs (22 atoms, 4×4×4 k-mesh, 9×9×9 k-mesh for the density of states): 24 to 26 s each on 16 vCPUs (AMD EPYC).", "Of these, the runs added for the analysis of the shells (methods run: r²SCAN) used 6.9 vCPU-minutes.", "Of these, the runs added for the analysis of the band edges (methods run: r²SCAN) used 6.4 vCPU-minutes.", "A calculation may also rest on runs that weren't added for it."]}}